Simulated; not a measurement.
{"formula": "MgNi6Sn6", "space_group": "P6/mmm", "property": "orbital make-up of the electronic states", "method": {"name": "r²SCAN, with Löwdin's projections of the states", "program": "our DFT code", "known_error": "In our tests on 61 crystals, our DFT code and VASP agreed within 0.05 eV on a centre and 1 point on a share nine times in ten, but another choice of orbitals often changes a share by 10 to 60% of itself, and typically moves a centre by 0.1 eV, or by 0.3 for an early metal's d and 0.7 for a metal's p."}, "notes": ["Our DFT code projects the states on free atoms' orbitals, made orthogonal by Löwdin's method, and our own script averages over energy, so counts and shares are approximate.", "A shell's centre is the mean energy of the middle 80% of its filled states, over all its element's atoms, and its marks are the means around their 10% and 90% points. Its count includes its share of the bonds, so a formally empty shell has one too.", "Energies are from the Fermi level, and states are counted down to −12 eV, or −17 for Sn 5s and Sn 5p. A shell may have gaps between its marks, so its centre is a mean and needn't be a level. Weight in a distant band can pull a mark far out, and the centre too.", "Densities of states are of both spins, and are converged to about 5%, except beside narrow peaks and in dips. Those at the Fermi level are averaged over about 0.1 eV, so beside a steep edge they take in its tail.", "The rest of the states lies in shells that aren't named, such as most elements' outer s, or in no orbital, as between the atoms. Most metals' empty p shells aren't projected on, so their neighbours' counts and shares take in part of that weight.", "These states are calculated without spin–orbit coupling, which would split Sn 5p."], "structure": {"cell": {"a": 5.343, "c": 8.522}, "sites": [["Mg", "1a", 0, 0, 0], ["Ni", "6i", 0.5, 0, 0.2491], ["Sn", "2c", "1/3", "2/3", 0], ["Sn", "2d", "1/3", "2/3", 0.5], ["Sn", "2e", 0, 0, 0.3297]], "relaxed_in": "r²SCAN", "starting_structure": "a guess, made by putting other elements into a known structure and scaling its cell"}, "values": {"filled_shells": {"Ni 3d": {"electrons_per_atom": 9.0, "centre_eV": -2.07, "lower_mark_eV": -3.6, "upper_mark_eV": -1.0}, "Sn 5s": {"electrons_per_atom": 1.5, "centre_eV": -8.07, "lower_mark_eV": -11.0, "upper_mark_eV": -3.4}, "Sn 5p": {"electrons_per_atom": 3.0, "centre_eV": -4.1, "lower_mark_eV": -8.4, "upper_mark_eV": -1.2}}, "states_at_the_fermi_level_per_eV_per_atom": 0.5, "mean_states_per_eV_per_atom_in_ranges_from_the_fermi_level": {"−1.5 to 0 eV": 0.98, "−0.3 to 0 eV": 0.42, "0 to 0.3 eV": 0.46, "0 to 1.5 eV": 0.37}, "shares_at_the_fermi_level_percent": {"Ni 3d": 58, "Sn 5p": 28, "Sn 5s": 8, "the rest": 6}, "states_at_the_fermi_level_per_eV_per_atom_of_its_element": {"Ni 3d": 0.63, "Sn 5s": 0.089, "Sn 5p": 0.3}}, "ground_state": {"method": "r²SCAN", "program": "our DFT code", "energy_above_hull_meV_per_atom": 91, "magnetic_order": "none"}, "notes_on_the_results": {"notes": ["Within 1.5 eV of the Fermi level the density of states, per eV and atom and averaged over about 0.1 eV, is highest (2.84) at −1.45 eV. It stays above half of that from −1.98 to −1.12 eV, which reaches beyond those 1.5 eV. Within 1.5 eV of the Fermi level it is lowest (0.28) at +0.50 eV."]}, "run_times": {"this_property": ["Our DFT code, r²SCAN single point with density of states (13 atoms, 256 k-points, 1,568-point k-mesh for the density of states): 31 s on 16 vCPUs (Intel Xeon)."]}}